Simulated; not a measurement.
{"formula": "Fr2SiF6", "space_group": "Fm-3m", "property": "orbital make-up of the electronic states", "method": {"name": "r²SCAN, with Löwdin's projections of the states", "program": "our DFT code", "known_error": "In our tests on 61 crystals, our DFT code and VASP agreed within 0.05 eV on a centre and 1 point on a share nine times in ten, but another choice of orbitals often changes a share by 10 to 60% of itself, and typically moves a centre by 0.1 eV, or by 0.3 for an early metal's d and 0.7 for a metal's p."}, "notes": ["Our DFT code projects the states on free atoms' orbitals, made orthogonal by Löwdin's method, and our own script averages over energy, so counts and shares are approximate.", "A shell's centre is the mean energy of the middle 80% of its filled states, over all its element's atoms, and its marks are the means around their 10% and 90% points. Its count includes its share of the bonds, so a formally empty shell has one too.", "What a shell has below the lowest energy that is counted, as in the 2s bands of N, O and F, is left out, so its count can be short.", "Energies are from the valence-band top, and states are counted down to −12 eV. A shell may have gaps between its marks, so its centre is a mean and needn't be a level. Weight in a distant band can pull a mark far out, and the centre too.", "The shares of the highest filled and the lowest empty state are means over any states that are degenerate with them. Those within 0.3 eV can differ, since a flatter band nearby can outweigh that state.", "The values leave out spin–orbit coupling.", "The remaining notes are on the crystal's structure and ground state.", "Nearly all the compounds of Fr from which the hull is built are copies of like elements' compounds, so a missing competing phase is likelier than usual.", "The gap of a halide in r²SCAN is typically 25 to 35% too narrow, by our tests."], "caution": "Some of these results are doubtful; see the notes after them.", "values": {"filled_shells": {"Si 3p": {"electrons_per_atom": 0.6, "centre_eV": -3.75, "lower_mark_eV": -3.9, "upper_mark_eV": -3.4}, "F 2p": {"electrons_per_atom": 5.7, "centre_eV": -1.58, "lower_mark_eV": -4.0, "upper_mark_eV": 0.0}}, "shares_within_0.3_eV_of_the_valence_band_top_percent": {"F 2p": 98, "the rest": 2}, "shares_within_0.3_eV_of_the_conduction_band_bottom_percent": {"F 2p": 1, "the rest": 99}, "shares_of_the_highest_filled_state_percent": {"F 2p": 98, "the rest": 2}, "shares_of_the_lowest_empty_state_percent": {"the rest": 100}}, "structure": {"cell": {"a": 9.085}, "sites": [["Fr", "8c", 0.25, 0.25, 0.25], ["Si", "4a", 0, 0, 0], ["F", "24e", 0.1871, 0, 0]], "relaxed_in": "r²SCAN", "starting_structure": "a guess, made by putting other elements into another crystal's structure, with its cell estimated from like compounds, by learned potentials and a fit to DFT's volumes"}, "ground_state": {"method": "r²SCAN", "program": "our DFT code", "energy_above_hull_meV_per_atom": 0, "magnetic_order": "none"}, "notes_on_the_results": {"notes": ["The rest of the states lies in shells that aren't named, such as most elements' outer s, or in no orbital, as between the atoms. At the conduction-band bottom it is so large that the named shells are a poor description. Most metals' empty p shells aren't projected on, so their neighbours' counts and shares take in part of that weight."]}, "run_times": {"this_property": ["Our DFT code, r²SCAN single point with density of states (9 atoms, 5×5×5 k-mesh, 11×11×11 k-mesh for the density of states): 8 s on 16 vCPUs (Intel Xeon)."]}}